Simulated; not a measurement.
{"formula": "Fr2NbAt6", "space_group": "I4/mmm", "property": "Bader charges", "method": {"name": "r²SCAN+rVV10, with Bader's analysis of the density", "program": "our DFT code", "known_error": "In our tests on over 100 crystals, our DFT code's and VASP's mean charges of an element differed by 0.01 e in the median, and by about 0.3 e at most, in perchlorates, where our DFT code's match a calculation with all the electrons."}, "notes": ["Sites are numbered by element in the order of the structure's list, and are given only where an element's atoms differ by 0.05 e or more.", "A Bader charge is not an oxidation state: in a salt it's usually smaller, and in an alloy it also counts how the atoms share the space.", "Our own script averages the atoms' charges, and gives any maximum of the density on a bond between two like atoms of a non-metal or metalloid to those atoms.", "The values leave out spin–orbit coupling.", "The remaining notes are on the crystal's structure and ground state.", "Nearly all the compounds of At and Fr from which the hull is built are copies of like elements' compounds, so a missing competing phase is likelier than usual.", "Spin–orbit coupling, left out unless a result names it, is strong in At. In our r²SCAN tests it raised four astatides' formation energies by 0.2 eV per At atom, lowered KAtF₄'s by as much, and narrowed the astatides' gaps by up to 0.9 eV.", "The ground state's band edges weren't searched for again with spin–orbit coupling, so its gap with that may be too wide. The ground state's two gaps alone don't show whether spin–orbit coupling has inverted the bands.", "r²SCAN+rVV10 can choose the wrong magnetic order, or give one to a crystal that really has none."], "caution": "The crystal's structure or ground state is in some doubt; see the notes after the results.", "structure": {"cell": {"a": 8.545, "c": 11.36}, "sites": [["Fr", "4d", 0, 0.5, 0.25], ["Nb", "2a", 0, 0, 0], ["At", "4e", 0, 0, 0.2531], ["At", "8h", 0.2426, 0.2426, 0]], "relaxed_in": "r²SCAN+rVV10", "starting_structure": "a guess, made by putting other elements into another crystal's structure, with its cell estimated from like compounds, by learned potentials and a fit to DFT's volumes"}, "values": {"mean_charges_e": {"Fr": 0.81, "Nb": 1.49, "At": -0.52}, "charges_of_unlike_sites_e": {"At1": -0.48, "At2": -0.54}, "mean_basin_volumes_Å3": {"Fr": 44.1, "Nb": 16.6, "At": 51.6}}, "ground_state": {"method": "r²SCAN+rVV10", "program": "our DFT code", "energy_above_hull_meV_per_atom": 0, "magnetic_order": "antiferromagnetic"}, "notes_on_the_results": {"notes": ["The remaining notes are on the crystal's structure and ground state.", "The crystal's relaxation began in space group Fm-3m with 9 atoms in the primitive cell, and didn't keep that symmetry.", "Calculated moments can open a gap as narrow as this crystal's in one that is really a metal, as r²SCAN's do in TaSe₂, though a real gap may also be wider."]}, "run_times": {"this_property": ["Our DFT code, r²SCAN+rVV10 single point with Bader charges (18 atoms, 54 k-points, spin-polarised): 75 s on 16 vCPUs (Intel Xeon)."]}}